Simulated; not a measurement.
{"formula": "Ba2LaGaS5", "space_group": "P-1", "property": "effective masses", "method": {"name": "r²SCAN+rVV10 without spin–orbit coupling or phonons, as the bare bands' conductivity masses, averaged over each edge's carriers at 300 K", "program": "The DFT code and BoltzTraP2 26.3.1", "known_error": "In our tests against HSE06 with spin–orbit coupling, r²SCAN's mean masses were 8% off for the electrons of 12 semiconductors and 13% off for the holes of nine, which were mostly too light."}, "notes": ["A carrier's mass is the harmonic mean over directions.", "The distance to the next band is the least at one k-point, among the states within 0.1 eV of the edge.", "Coordinates of k are in the reciprocal axes of the conventional cell.", "The remaining notes are on the crystal's structure and ground state.", "The gap in r²SCAN+rVV10 is typically 20 to 30% too narrow, by our tests."], "structure": {"cell": {"a": 7.063, "b": 8.651, "c": 9.284, "alpha": 104.33, "beta": 102.83, "gamma": 108.19}, "sites": [["Ba", "2i", 0.1314, 0.4761, 0.2994], ["Ba", "2i", 0.1744, 0.9946, 0.3028], ["La", "2i", 0.4925, 0.2317, 0.9945], ["Ga", "2i", 0.3006, 0.3681, 0.6823], ["S", "2i", -0.0093, 0.2366, 0.4912], ["S", "2i", 0.1952, 0.9045, 0.9482], ["S", "2i", 0.2, 0.4014, 0.9094], ["S", "2i", 0.4788, 0.6383, 0.6822], ["S", "2i", 0.4893, 0.1959, 0.6761]], "relaxed_in": "r²SCAN+rVV10", "starting_structure": "a guess, made by putting other elements into another crystal's structure, and relaxing or resizing it with learned potentials"}, "values": {"electron_mass_mₑ": 0.7, "electron_masses_by_direction_mₑ": {"at 4° from b": 0.47, "at 12° from the normal to the bc plane": 0.65, "at 8° from the normal to the ab plane": 1.6}, "electron_density_of_states_mass_mₑ": 0.76, "effective_density_of_conduction_states_at_300_K_per_cm3": 1.7e+19, "conduction_bottom_at": "zone-boundary point k = (0.5, 0, −0.5)", "distance_to_the_next_conduction_band_eV": 0.74, "hole_mass_mₑ": 1.6, "hole_masses_by_direction_mₑ": {"at 7° from the normal to the ab plane": 0.65, "at 8° from [110]": 5.0, "at 17° from [1−10]": 6.8}, "hole_density_of_states_mass_mₑ": 2.5, "effective_density_of_valence_states_at_300_K_per_cm3": 1e+20, "valence_top_at": "Γ", "distance_to_the_next_valence_band_eV": 0.03}, "ground_state": {"method": "r²SCAN+rVV10", "program": "dft", "energy_above_hull_meV_per_atom": 12, "magnetic_order": "none"}, "notes_on_the_results": {"notes": ["The remaining notes are on the crystal's structure and ground state.", "The crystal lies 12 meV per atom above another structure of this formula, one from our own calculations in space group Ima2."]}, "run_times": {"this_property": ["r²SCAN+rVV10 single point with band energies, 5 runs (18 atoms, 24 k-points): from 15 s (bands at 62 k-points) to 41 s (bands at 320 k-points) on 16 vCPUs (AMD EPYC), summing to 2.6 min.", "BoltzTraP2, band interpolation and Boltzmann transport (18 atoms, 8 bands, 595 irreducible k-points): 10 s on 4 vCPUs (Intel Xeon).", "Together these used 42 vCPU-minutes."]}}